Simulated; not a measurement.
{"material": "amorphous Si₄₁Al₃₁Sc₂₈ oxide", "family": "silicate, aluminate and oxynitride glasses", "design": {"Al": 31, "Mg": 0, "Sr": 0, "La": 0, "Y": 0, "Sc": 28, "Ta": 0, "Ti": 0, "nitrogen": 0}, "nominal_atomic_percent": {"Si": 15.16, "Al": 11.46, "Sc": 10.35, "O": 63.03}, "method": "One small cell of this glass, which a learned potential quenched from the melt. r²SCAN in the DFT code relaxed the atoms without spin, in a cell whose volume the potential had set, and HSE06 was run on the result. A gap lies between a cell's highest filled and lowest empty levels at Γ, so tail and defect states count. The formation energy is from the elements' crystals and O₂ and N₂ molecules, with no correction. The quench is many orders of magnitude faster than any real melt's, and the glass has no hydrogen or pores, so a deposited film may be denser or lighter. This composition may crystallise or unmix when it is really melted.", "check_against_measurements": "None of these values has been checked against measurements.", "atoms_in_the_cell": {"Al": 9, "O": 51, "Sc": 9, "Si": 12}, "shows_crystalline_order": false, "formation_energy_ev_per_atom": -3.188, "r2scan_gap_ev": 4.126, "hse06_gap_ev": 5.483, "relaxation": {"converged": true, "steps": 6, "energy_change_ev": -0.1, "largest_force_left_ev_per_angstrom": 0.046}, "structure_from_the_learned_potential": {"cubic_cell_side_angstrom": 10.181, "positions_angstrom": {"Al": [[9.632, 8.211, 5.565], [5.322, 4.22, 6.677], [1.398, 3.089, 6.466], [6.919, 2.425, 2.047], [3.831, 7.225, 8.579], [7.114, 6.866, 1.888], [3.505, 6.645, 5.32], [5.319, 4.807, 3.447], [4.322, 0.084, 7.935]], "O": [[0.092, 7.538, 7.111], [3.088, 7.244, 6.935], [3.074, 6.32, 9.83], [6.386, 4.665, 8.112], [4.471, 6.261, 2.482], [3.163, 10.145, 6.554], [7.017, 5.82, 3.397], [1.67, 2.863, 8.222], [8.158, 7.339, 5.304], [5.54, 7.079, 8.442], [2.029, 6.386, 4.295], [3.478, 8.987, 8.897], [0.77, 10.018, 1.775], [4.0, 8.014, 4.259], [1.348, 3.981, 3.116], [9.22, 3.671, 9.031], [4.035, 3.917, 2.395], [8.156, 6.406, 8.404], [2.266, 0.157, 3.948], [1.124, 0.06, 9.009], [8.047, 0.479, 5.929], [6.742, 6.026, 0.397], [9.641, 5.657, 3.91], [5.994, 10.147, 7.569], [1.018, 4.586, 5.777], [8.752, 7.589, 1.697], [9.964, 5.262, 0.789], [10.119, 7.615, 9.678], [8.047, 3.477, 1.304], [9.87, 1.237, 4.048], [3.846, 1.477, 8.863], [3.396, 3.601, 0.02], [5.521, 2.147, 1.034], [8.207, 1.39, 8.351], [2.927, 1.558, 1.528], [7.527, 0.964, 2.864], [8.358, 8.995, 8.075], [3.845, 3.854, 7.499], [2.405, 2.197, 5.387], [0.242, 9.806, 6.184], [3.446, 8.709, 1.828], [10.099, 8.605, 3.94], [4.75, 5.243, 5.217], [6.283, 3.269, 3.505], [6.114, 8.24, 2.345], [6.32, 2.794, 6.359], [7.984, 4.711, 5.745], [0.248, 2.516, 0.782], [1.275, 7.058, 1.74], [4.705, 0.938, 4.675], [9.966, 2.224, 6.569]], "Sc": [[2.832, 5.513, 1.324], [1.716, 8.959, 7.529], [6.475, 1.646, 4.71], [0.021, 1.747, 8.981], [1.824, 8.469, 3.231], [8.013, 3.527, 7.351], [1.261, 1.907, 2.762], [9.13, 9.797, 2.636], [2.409, 9.993, 0.472]], "Si": [[3.252, 2.965, 8.682], [9.187, 7.618, 8.344], [6.647, 6.059, 8.97], [0.965, 5.095, 4.252], [3.179, 0.797, 5.108], [4.585, 7.915, 2.716], [9.654, 0.934, 5.609], [7.57, 0.148, 7.57], [4.06, 2.718, 1.293], [9.374, 3.772, 0.482], [8.178, 5.851, 4.643], [10.049, 6.875, 0.968]]}}, "structure_relaxed_by_dft": {"cubic_cell_side_angstrom": 10.181, "positions_angstrom": {"Al": [[9.617, 8.211, 5.587], [5.325, 4.224, 6.666], [1.421, 3.103, 6.471], [6.906, 2.389, 2.048], [3.872, 7.249, 8.541], [7.117, 6.872, 1.884], [3.503, 6.637, 5.305], [5.308, 4.787, 3.44], [4.346, 0.107, 7.934]], "O": [[0.114, 7.544, 7.122], [3.092, 7.257, 6.919], [3.156, 6.345, 9.816], [6.381, 4.653, 8.127], [4.489, 6.255, 2.461], [3.171, 10.169, 6.563], [7.018, 5.813, 3.391], [1.693, 2.853, 8.22], [8.143, 7.348, 5.308], [5.573, 7.087, 8.381], [2.023, 6.365, 4.28], [3.489, 9.007, 8.888], [0.775, 9.996, 1.797], [3.979, 8.011, 4.234], [1.289, 3.918, 3.187], [9.19, 3.66, 9.033], [4.004, 3.912, 2.397], [8.171, 6.391, 8.39], [2.259, 0.148, 3.959], [1.153, 0.071, 9.034], [8.065, 0.498, 5.928], [6.736, 6.057, 0.38], [9.64, 5.673, 3.947], [6.009, 10.141, 7.541], [1.016, 4.606, 5.814], [8.756, 7.603, 1.717], [9.891, 5.263, 0.799], [10.102, 7.614, 9.686], [8.011, 3.455, 1.293], [9.867, 1.228, 4.057], [3.898, 1.52, 8.831], [3.393, 3.618, 0.017], [5.491, 2.122, 1.055], [8.216, 1.377, 8.37], [2.895, 1.564, 1.521], [7.533, 0.925, 2.847], [8.356, 8.974, 8.051], [3.833, 3.91, 7.494], [2.405, 2.206, 5.375], [0.26, 9.81, 6.195], [3.451, 8.697, 1.822], [10.105, 8.593, 3.96], [4.739, 5.234, 5.203], [6.262, 3.239, 3.505], [6.116, 8.247, 2.347], [6.306, 2.781, 6.367], [7.956, 4.722, 5.753], [0.218, 2.516, 0.757], [1.278, 7.033, 1.722], [4.699, 0.948, 4.666], [9.989, 2.229, 6.579]], "Sc": [[2.883, 5.539, 1.284], [1.736, 9.0, 7.54], [6.468, 1.629, 4.703], [0.028, 1.769, 8.967], [1.825, 8.455, 3.232], [7.986, 3.527, 7.354], [1.264, 1.896, 2.804], [9.128, 9.783, 2.678], [2.421, 9.986, 0.498]], "Si": [[3.27, 2.994, 8.675], [9.196, 7.606, 8.338], [6.66, 6.066, 8.949], [0.945, 5.08, 4.277], [3.177, 0.803, 5.111], [4.594, 7.907, 2.707], [9.674, 0.945, 5.624], [7.584, 0.14, 7.564], [4.044, 2.72, 1.289], [9.334, 3.767, 0.482], [8.165, 5.859, 4.646], [10.037, 6.866, 0.976]]}}, "run_times": ["a learned potential's quench at 7 K/ps in LAMMPS, 4 melts to a run, 4 runs (403 atoms): 3,673 to 4,189 s each on 4 vCPUs (AMD EPYC).", "a learned potential's quench of 6 small cells in LAMMPS (81 atoms): 199 s on 4 vCPUs (AMD EPYC).", "r²SCAN relaxation, 6 runs (79 to 81 atoms): 26 to 63 s each on 16 vCPUs (AMD EPYC, Intel Xeon).", "r²SCAN single point, 6 runs (79 to 81 atoms): 8 to 11 s each on 16 vCPUs (Intel Xeon).", "HSE06 single point, 6 runs (79 to 81 atoms): 17 to 29 s each on 16 vCPUs (Intel Xeon)."]}